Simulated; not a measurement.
{"series": "W clusters on β-Si₃N₄(10-10) with 4.5 NH₂ and 4.5 NH per nm²", "what_changes": "the number of atoms", "about": "These values are gathered from the members' own records, and the series may have further members that aren't given here. A pair of members is compared in the methods that have both. The methods disagree on it if two put it in opposite orders, each by more than any stated margin, and it's otherwise too close to tell if one is within that margin. Signs are counted likewise. A percentage is null where the mean size is within the margin. Agreement between methods doesn't show that they're right.", "quantities": [{"quantity": "heaped less flat, for the whole cluster (positive if flat is lower), in eV", "methods_and_checks": ["Slab DFT in our DFT code, on the lowest flat and heaped clusters that a search with learned potentials and DFT found. Each semilocal method relaxed those, and any hybrid's or VASP's values are single points. A positive binding is a gain. One that breaks or much stretches a bond of the slab counts as reacted, and is used only where no other was found, or where most clusters react. A cluster is heaped if an atom sits on top of others, or stands over 1.2 Å above one and clearly further from the slab, so an upright one counts. Any other is called flat, and can be tilted, puckered or even three-dimensional. Either may be a saddle. This method missed our own marks against measurements. In r²SCAN+rVV10, dimers' binding on metals had a median error of 47% (0.09 eV; always guessing the measured median gives 34%), too strong in 6 of 14, with the right sign in 10 of 11 changes over 0.1 eV. Lone atoms' binding, nearly all on metals, had a median error of 26% (0.53 eV; always guessing the measured median gives 15%), too strong in 21 of 26, with the right sign in 48 of 62 changes over 0.1 eV. Whether the flat cluster of six is the lower gave the observed wetting in 50 of 59 pairs, and wrongly said 'wets' in 9 and 'does not wet' in 0, while guessing that metals alone are wetted gets 50. No nitride, silica or passivated face was among these. The search can miss a form's lowest cluster, and the slab, its mesh or a sheet's cell can be too small. A search of twice the effort from another seed, on 25 random pairs whose surface mostly stays intact, ended over 0.1 eV lower for 8 of 129 structures and as much higher for 1 (by at most 1.2 eV, or 11% of that one's binding against free atoms). It found 6 forms that the first hadn't, and missed 3. With a denser mesh (and a metal one layer thicker) or a wider sheet, the binding per atom of 12 clusters of four against free atoms moved by at most 0.09 eV (2%). Heaped less flat moved by at most 0.11 eV (10% of its mean size), but for one case whose new search missed the lowest heap, by 2.0 eV."], "members": [{"member": "2 atoms", "note": "Its heaped form reaches 0.9 Å deeper than the flat one, into the surface or a hollow of it, and so isn't a mound on top. Its own record lists doubts.", "r²SCAN+rVV10": -0.24, "PBEsol": -0.36, "rev-vdW-DF2": -0.36, "HSE06+D3(BJ)": -0.3}, {"member": "3 atoms", "note": "Its flat form's atoms differ in height by 1.2 Å, so that form isn't a level layer. A reacted structure lies 0.4 eV lower in r²SCAN+rVV10. Its own record lists doubts.", "r²SCAN+rVV10": -0.58, "PBEsol": -0.72, "rev-vdW-DF2": -0.67}, {"member": "4 atoms", "note": "Its flat form's atoms differ in height by 1.1 Å, so that form isn't a level layer. A reacted structure lies 0.9 eV lower in r²SCAN+rVV10. Its own record lists doubts.", "r²SCAN+rVV10": -0.32, "PBEsol": -0.27, "rev-vdW-DF2": -0.17, "HSE06+D3(BJ)": -0.33}], "agreement": {"margin": 0.05, "all methods": {"on_each_member's_sign": {"agree": 3, "disagree": 0}, "on_each_pair's_order": {"agree": 2, "disagree": 1}}, "PBEsol against r²SCAN+rVV10": {"on_each_member's_sign": {"agree": 3, "disagree": 0}, "on_each_pair's_order": {"agree": 2, "disagree": 1}, "mean_difference": -0.07, "mean_absolute_difference_as_percent_of_the_mean_size": 27.2, "mean_absolute_difference_in_changes_between_members_as_percent_of_their_mean_size": 55.9}, "rev-vdW-DF2 against r²SCAN+rVV10": {"on_each_member's_sign": {"agree": 3, "disagree": 0}, "on_each_pair's_order": {"agree": 2, "disagree": 1}, "mean_difference": -0.02, "mean_absolute_difference_as_percent_of_the_mean_size": 31.6, "mean_absolute_difference_in_changes_between_members_as_percent_of_their_mean_size": 79.4}, "HSE06+D3(BJ) against r²SCAN+rVV10": {"on_each_member's_sign": {"agree": 2, "disagree": 0}, "on_each_pair's_order": {"agree": 0, "disagree": 0, "too_close_to_tell": 1}, "mean_difference": -0.035, "mean_absolute_difference_as_percent_of_the_mean_size": 12.5, "mean_absolute_difference_in_changes_between_members_as_percent_of_their_mean_size": 62.5}}}, {"quantity": "binding of the last atom, against a lone adatom, in eV", "methods_and_checks": ["Slab DFT in our DFT code, on the lowest flat and heaped clusters that a search with learned potentials and DFT found. Each semilocal method relaxed those, and any hybrid's or VASP's values are single points. A positive binding is a gain. One that breaks or much stretches a bond of the slab counts as reacted, and is used only where no other was found, or where most clusters react. A cluster is heaped if an atom sits on top of others, or stands over 1.2 Å above one and clearly further from the slab, so an upright one counts. Any other is called flat, and can be tilted, puckered or even three-dimensional. Either may be a saddle. This method missed our own marks against measurements. In r²SCAN+rVV10, dimers' binding on metals had a median error of 47% (0.09 eV; always guessing the measured median gives 34%), too strong in 6 of 14, with the right sign in 10 of 11 changes over 0.1 eV. Lone atoms' binding, nearly all on metals, had a median error of 26% (0.53 eV; always guessing the measured median gives 15%), too strong in 21 of 26, with the right sign in 48 of 62 changes over 0.1 eV. Whether the flat cluster of six is the lower gave the observed wetting in 50 of 59 pairs, and wrongly said 'wets' in 9 and 'does not wet' in 0, while guessing that metals alone are wetted gets 50. No nitride, silica or passivated face was among these. The search can miss a form's lowest cluster, and the slab, its mesh or a sheet's cell can be too small. A search of twice the effort from another seed, on 25 random pairs whose surface mostly stays intact, ended over 0.1 eV lower for 8 of 129 structures and as much higher for 1 (by at most 1.2 eV, or 11% of that one's binding against free atoms). It found 6 forms that the first hadn't, and missed 3. With a denser mesh (and a metal one layer thicker) or a wider sheet, the binding per atom of 12 clusters of four against free atoms moved by at most 0.09 eV (2%). Heaped less flat moved by at most 0.11 eV (10% of its mean size), but for one case whose new search missed the lowest heap, by 2.0 eV."], "members": [{"member": "2 atoms", "note": "Its heaped form reaches 0.9 Å deeper than the flat one, into the surface or a hollow of it, and so isn't a mound on top. Its own record lists doubts.", "r²SCAN+rVV10": 3.95, "PBEsol": 5.62, "rev-vdW-DF2": 5.08, "HSE06+D3(BJ)": 3.75}, {"member": "3 atoms", "note": "Its flat form's atoms differ in height by 1.2 Å, so that form isn't a level layer. A reacted structure lies 0.4 eV lower in r²SCAN+rVV10. Its own record lists doubts.", "r²SCAN+rVV10": 4.41, "PBEsol": 5.37, "rev-vdW-DF2": 4.98}, {"member": "4 atoms", "note": "Its flat form's atoms differ in height by 1.1 Å, so that form isn't a level layer. A reacted structure lies 0.9 eV lower in r²SCAN+rVV10. Its own record lists doubts.", "r²SCAN+rVV10": 4.89, "PBEsol": 5.82, "rev-vdW-DF2": 5.29}, {"member": "5 atoms", "note": "A reacted structure lies 1.6 eV lower in r²SCAN+rVV10. Its own record lists doubts.", "r²SCAN+rVV10": 5.74, "PBEsol": 6.54, "rev-vdW-DF2": 6.1}, {"member": "6 atoms", "note": "Its own record lists doubts.", "r²SCAN+rVV10": 5.12, "PBEsol": 6.25, "rev-vdW-DF2": 5.71}], "agreement": {"margin": 0.05, "all methods": {"on_each_member's_sign": {"agree": 5, "disagree": 0}, "on_each_pair's_order": {"agree": 9, "disagree": 1}}, "PBEsol against r²SCAN+rVV10": {"on_each_member's_sign": {"agree": 5, "disagree": 0}, "on_each_pair's_order": {"agree": 9, "disagree": 1}, "mean_difference": 1.1, "mean_absolute_difference_as_percent_of_the_mean_size": 22.8, "mean_absolute_difference_in_changes_between_members_as_percent_of_their_mean_size": 45.2}, "rev-vdW-DF2 against r²SCAN+rVV10": {"on_each_member's_sign": {"agree": 5, "disagree": 0}, "on_each_pair's_order": {"agree": 9, "disagree": 1}, "mean_difference": 0.61, "mean_absolute_difference_as_percent_of_the_mean_size": 12.7, "mean_absolute_difference_in_changes_between_members_as_percent_of_their_mean_size": 40.3}}}, {"quantity": "energy per atom over the bulk metal, in eV", "methods_and_checks": ["Slab DFT in our DFT code, on the lowest flat and heaped clusters that a search with learned potentials and DFT found. Each semilocal method relaxed those, and any hybrid's or VASP's values are single points. A positive binding is a gain. One that breaks or much stretches a bond of the slab counts as reacted, and is used only where no other was found, or where most clusters react. A cluster is heaped if an atom sits on top of others, or stands over 1.2 Å above one and clearly further from the slab, so an upright one counts. Any other is called flat, and can be tilted, puckered or even three-dimensional. Either may be a saddle. This method missed our own marks against measurements. In r²SCAN+rVV10, dimers' binding on metals had a median error of 47% (0.09 eV; always guessing the measured median gives 34%), too strong in 6 of 14, with the right sign in 10 of 11 changes over 0.1 eV. Lone atoms' binding, nearly all on metals, had a median error of 26% (0.53 eV; always guessing the measured median gives 15%), too strong in 21 of 26, with the right sign in 48 of 62 changes over 0.1 eV. Whether the flat cluster of six is the lower gave the observed wetting in 50 of 59 pairs, and wrongly said 'wets' in 9 and 'does not wet' in 0, while guessing that metals alone are wetted gets 50. No nitride, silica or passivated face was among these. The search can miss a form's lowest cluster, and the slab, its mesh or a sheet's cell can be too small. A search of twice the effort from another seed, on 25 random pairs whose surface mostly stays intact, ended over 0.1 eV lower for 8 of 129 structures and as much higher for 1 (by at most 1.2 eV, or 11% of that one's binding against free atoms). It found 6 forms that the first hadn't, and missed 3. With a denser mesh (and a metal one layer thicker) or a wider sheet, the binding per atom of 12 clusters of four against free atoms moved by at most 0.09 eV (2%). Heaped less flat moved by at most 0.11 eV (10% of its mean size), but for one case whose new search missed the lowest heap, by 2.0 eV."], "members": [{"member": "2 atoms", "note": "Its heaped form reaches 0.9 Å deeper than the flat one, into the surface or a hollow of it, and so isn't a mound on top. Its own record lists doubts.", "r²SCAN+rVV10": 5.32, "PBEsol": 5.25, "rev-vdW-DF2": 4.98}, {"member": "3 atoms", "note": "Its flat form's atoms differ in height by 1.2 Å, so that form isn't a level layer. A reacted structure lies 0.4 eV lower in r²SCAN+rVV10. Its own record lists doubts.", "r²SCAN+rVV10": 4.51, "PBEsol": 4.4, "rev-vdW-DF2": 4.16}, {"member": "4 atoms", "note": "Its flat form's atoms differ in height by 1.1 Å, so that form isn't a level layer. A reacted structure lies 0.9 eV lower in r²SCAN+rVV10. Its own record lists doubts.", "r²SCAN+rVV10": 3.98, "PBEsol": 3.86, "rev-vdW-DF2": 3.68}, {"member": "5 atoms", "note": "A reacted structure lies 1.6 eV lower in r²SCAN+rVV10. Its own record lists doubts.", "r²SCAN+rVV10": 3.5, "PBEsol": 3.4, "rev-vdW-DF2": 3.23}, {"member": "6 atoms", "note": "Its own record lists doubts.", "r²SCAN+rVV10": 3.28, "PBEsol": 3.13, "rev-vdW-DF2": 2.99}], "agreement": {"margin": 0.04, "all methods": {"on_each_member's_sign": {"agree": 5, "disagree": 0}, "on_each_pair's_order": {"agree": 10, "disagree": 0}}, "PBEsol against r²SCAN+rVV10": {"on_each_member's_sign": {"agree": 5, "disagree": 0}, "on_each_pair's_order": {"agree": 10, "disagree": 0}, "mean_difference": -0.11, "mean_absolute_difference_as_percent_of_the_mean_size": 2.7, "mean_absolute_difference_in_changes_between_members_as_percent_of_their_mean_size": 3.5}, "rev-vdW-DF2 against r²SCAN+rVV10": {"on_each_member's_sign": {"agree": 5, "disagree": 0}, "on_each_pair's_order": {"agree": 10, "disagree": 0}, "mean_difference": -0.31, "mean_absolute_difference_as_percent_of_the_mean_size": 7.5, "mean_absolute_difference_in_changes_between_members_as_percent_of_their_mean_size": 4.1}}}]}